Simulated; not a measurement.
{"material": "Fm-3m LaH₂(111) on P-3m1 CaMg₂Sb₂(0001)", "family": "metals on semiconductors and insulators", "design": {"substrate": "CaMg2Sb2", "film": "LaH2", "fit": 1}, "method": "One abrupt interface between two stoichiometric slabs in vacuum, at 0 K, with the film strained to the substrate. Indices are on the axes of each space group's standard setting. Each crystal was relaxed beforehand in r²SCAN+rVV10 in VASP. The learned potential PET-MAD ranked its faces and endings, and with D3 chose the arrangement, and but for magnetic metals and some other magnets set the film's thinning and inner displacements and each slab's far face, which DFT holds as they are. r²SCAN+rVV10 in our DFT code (PAW, 480 eV, dipole correction) relaxed up to 6 Å on each side of the interface, and the same atoms of each slab alone, for up to three pairs of endings. The values are those of the pair with the highest work of separation less the cost of its two cuts, which is the potential's less what the bare slabs gain in DFT. Band edges are those of the unstrained bulk crystals in HSE06, plus any spin–orbit shift from r²SCAN in VASP, lined up by the atoms' potentials in each slab's middle, and followed to the interface along any field there.", "check_against_measurements": {"summary": "The barriers were compared with published measurements on 249 pairs, whatever face was measured and with a pair's two barriers related by its measured gap, and were 0.45 eV off for electrons and 0.53 for holes (root mean square), with the largest misses on wide gaps. Their differences between two substrates under one metal beat predicting none, though for electrons only narrowly without the gaps of over 5 eV, but those between two metals on one substrate didn't: they were 0.44 eV off against 0.38, though 70% of those measured at 0.2 eV or more had the right sign. The works were compared with those of 62 pairs, mostly from liquid drops on ceramics or glass and then raised by 28% (the median by which the solid metals' calculated surface energies exceed their liquids' measured surface tensions), and were 0.76 J/m² too high on average, most of all on nitrides, SiC and diamond, and their differences were worse than predicting none (1.04 against 0.54 J/m²). The dipole is unchecked. Where two metals' barriers were calculated to differ by 0.65 eV or more, the measured difference was typically a third of that, so a ranking of metals is the calculation's, and may not hold in real contacts. The 25 electron barriers that were calculated at 0.6 eV or less, with 1.5 eV or more for holes, were 0.5 eV too low on average. About a fifth of the library was added after this comparison: most of its magnets, ordered alloys and semimetals, every crystal of over 24 atoms, and those with Pr, Nd or a noble gas. Eleven electron barriers with those metals, seven of them Cr's, were then 0.77 eV off, or 0.43 without Cr on BN, which was 2.2 eV too low. Three more were stopped unfinished.", "properties": {"electron barrier": {"bar": "missed, with an error in a change of substrate of 0.63 eV, against a bar of 0.40 and 1.31 for predicting no change", "least_change_taken_as_resolved": "0.65 eV"}, "hole barrier": {"bar": "missed, with an error in a change of substrate of 0.80 eV, against a bar of 0.40 and 1.71 for predicting no change", "least_change_taken_as_resolved": "0.8 eV"}}, "failed": {"a barrier's change between two metals on one substrate": "an error of 0.44 eV, against a bar of 0.40 and 0.38 for predicting no change", "work of separation": "an error in a change of 1.04 J/m², against a bar of 0.45 and 0.54 for predicting no change"}}, "known_limit": "Against measurements of liquid metals on crystals with a gap, this method's works of separation did worse than predicting no change. They are those of ideal, clean faces, and can be many times the measured ones, above all on diamond, SiC and nitrides.", "warnings": ["Nothing tests how far the two crystals would react in time, or whether this interface could be grown. Other faces, endings or oxygen contents can give very different values."], "caution": "Some of these results are doubtful; see the notes after them.", "substrate": {"formula": "CaMg2Sb2", "space_group": "P-3m1", "lattice_lengths_A": [4.652, 4.652, 7.538], "face": "(0001)", "cells_in_the_ending": 1, "outer_planes_before_relaxing": "Mg, Sb at 0.9 Å, Ca at 2.8 Å", "on_the_relaxed_bare_face": "each element's outermost atom lies at a depth of 0.0 Å for Mg, 0.6 Å for Sb and 2.6 Å for Ca", "hse06_gap_eV": 1.17, "r2scan_rvv10_gap_without_spin_orbit_coupling_eV": 1.15, "spin_orbit_coupling_included": true, "bare_ionisation_energy_eV": 3.88, "bare_electron_affinity_eV": 2.7}, "film": {"formula": "LaH2", "space_group": "Fm-3m", "lattice_lengths_A": [5.651, 5.651, 5.651], "face": "(111)", "cells_in_the_ending": 1, "outer_planes_before_relaxing": "H, La at 0.8 Å, H at 1.6 Å", "on_the_relaxed_bare_face": "each element's outermost atom lies at a depth of 0.0 Å for H and 0.9 Å for La", "note": "The lattice lengths are the unstrained crystal's, and the bare levels the strained film's.", "bare_work_function_eV": 2.55}, "fit": "4 cells of LaH₂(111) on 3 of CaMg₂Sb₂(0001), with [1-10] along [1-100], in 56.2 Å² and 93 atoms; the film is strained by +0.8% and +0.8% in the plane and −0.1% along its normal", "values": {"electron_barrier_eV": 0.12, "hole_barrier_eV": 1.06, "work_of_separation_J_per_m2": 0.96, "shortest_distance_across_A": 2.02, "interface_dipole_eV": -0.27}, "standard_errors": {}, "definitions": {"electron_barrier_eV": "The substrate's conduction edge less the Fermi level.", "hole_barrier_eV": "The Fermi level less the substrate's valence edge.", "work_of_separation_J_per_m2": "The energy to part the interface into two relaxed slabs, with the film still strained.", "shortest_distance_across_A": "The shortest distance between an atom of the substrate and one of the film.", "interface_dipole_eV": "How far joining raises the film's levels against the substrate's, from where a common vacuum level puts them."}, "search": ["the learned potential PET-MAD, with D3's dispersion, relaxed 32 placings, and has a work of separation of 1.09 J/m² for this one", "CaMg₂Sb₂ ends, before relaxing and in one cell of its face, in Mg, Sb at 0.9 Å, Ca at 2.8 Å", "LaH₂ ends, before relaxing and in one cell of its face, in H, La at 0.8 Å, H at 1.6 Å"], "other_endings": [], "bonding": "shortest distance across 2.02 Å (H–Mg, the film's atom first); contacts within 1.17 times their covalent radii and 0.7 Å of both atoms' shortest: La–Sb 7.1 per nm² at 3.65–3.82 Å", "structure": {"cell_A": [[0.0, 8.057, 0.0], [-6.978, -4.029, 0.0], [0.0, 0.0, 48.0]], "symbols": "Mg Sb Ca Sb Mg Mg Sb Ca Sb Mg Mg Sb Ca Sb Mg Mg Sb Ca Sb Mg Mg Sb Ca Sb Mg Mg Sb Ca Sb Mg Mg Sb Ca Sb Mg Mg Sb Ca Sb Mg Mg Sb Ca Sb Mg H La H H La H H La H H La H H La H H La H H La H H La H H La H H La H H La H H La H H La H H La H H La H H La H", "substrate_atoms": 45, "positions_from_the_learned_potential_A": [[-2.33, 1.35, 7.34], [-4.65, 2.69, 7.94], [-4.65, 0.0, 9.89], [-2.33, 1.34, 11.72], [-4.65, 2.69, 12.65], [-2.33, 1.34, 14.63], [-4.65, 2.69, 15.55], [-4.65, 0.0, 17.41], [-2.33, 1.34, 19.26], [-4.65, 2.69, 20.19], [-2.33, 1.34, 22.16], [-4.66, 2.69, 23.12], [-4.57, -0.04, 24.87], [-2.33, 1.34, 26.93], [-4.82, 2.45, 27.5], [-4.65, -2.68, 7.34], [-0.0, 2.69, 7.94], [-6.97, 4.03, 9.89], [-4.65, -2.69, 11.72], [0.0, 2.69, 12.65], [-4.65, -2.69, 14.63], [0.0, 2.69, 15.55], [0.0, 0.0, 17.41], [-4.65, -2.69, 19.26], [0.0, 2.69, 20.19], [-4.65, -2.69, 22.16], [-6.97, -1.34, 23.12], [-0.02, 0.09, 24.87], [-4.66, 5.36, 27.44], [-0.12, 2.93, 27.5], [-0.0, 5.38, 7.34], [-2.33, -1.34, 7.94], [-2.32, 4.03, 9.89], [-6.98, 1.34, 11.72], [-2.33, 6.71, 12.65], [-6.98, 1.34, 14.63], [-2.33, 6.71, 15.55], [-2.33, 4.03, 17.41], [-6.98, 1.34, 19.26], [-2.33, 6.71, 20.19], [-6.98, 1.34, 22.16], [-2.33, 6.7, 23.12], [-2.4, 3.97, 24.87], [-0.01, 5.36, 26.4], [-2.06, 6.69, 27.5], [-2.34, 5.36, 40.66], [-3.5, 3.34, 39.78], [-1.18, 3.34, 39.09], [-3.5, 3.34, 37.44], [-1.18, 3.34, 36.61], [-2.34, 5.36, 35.8], [-1.18, 3.34, 34.16], [-2.32, 5.37, 33.37], [-3.49, 3.36, 32.55], [-2.31, 5.43, 30.91], [-3.4, 3.43, 30.16], [-0.95, 3.27, 29.35], [-2.34, 1.33, 40.66], [-3.5, -0.69, 39.78], [-1.18, 7.37, 39.09], [-3.5, -0.68, 37.44], [-1.18, 7.37, 36.61], [-2.34, 1.33, 35.8], [-1.18, 7.37, 34.16], [-2.34, 1.33, 33.36], [-3.52, -0.69, 32.55], [-2.34, 1.33, 30.88], [-3.63, -0.64, 30.17], [-1.37, 7.22, 29.36], [-5.83, 3.34, 40.66], [-0.01, 5.35, 39.78], [-4.67, 1.32, 39.09], [-0.01, 5.36, 37.44], [-4.66, 1.33, 36.61], [-5.83, 3.34, 35.8], [-4.67, 1.33, 34.16], [-5.82, 3.32, 33.37], [-0.01, 5.36, 32.56], [-5.78, 3.27, 30.91], [-0.01, 5.36, 30.1], [-4.71, 1.57, 29.36], [-5.83, -0.68, 40.66], [-0.01, 1.33, 39.78], [-4.67, 5.35, 39.09], [-0.01, 1.33, 37.44], [-4.66, 5.35, 36.61], [-5.83, -0.69, 35.8], [-4.67, 5.36, 34.16], [-5.84, -0.68, 33.37], [-0.01, 1.31, 32.55], [-5.92, -0.69, 30.91], [-6.98, -2.83, 30.16], [-4.68, -2.7, 30.95]], "relaxed_positions_A": [[-2.33, 1.35, 7.34], [-4.65, 2.69, 7.94], [-4.65, 0.0, 9.89], [-2.33, 1.34, 11.72], [-4.65, 2.69, 12.65], [-2.33, 1.34, 14.63], [-4.65, 2.69, 15.55], [-4.65, 0.0, 17.41], [-2.33, 1.34, 19.26], [-4.65, 2.69, 20.19], [-2.33, 1.34, 22.16], [-4.66, 2.68, 23.09], [-4.55, -0.07, 24.93], [-2.32, 1.33, 26.97], [-4.85, 2.45, 27.55], [-4.65, -2.68, 7.34], [-0.0, 2.69, 7.94], [-6.97, 4.03, 9.89], [-4.65, -2.69, 11.72], [0.0, 2.69, 12.65], [-4.65, -2.69, 14.63], [0.0, 2.69, 15.55], [0.0, 0.0, 17.41], [-4.65, -2.69, 19.26], [0.0, 2.69, 20.19], [-4.65, -2.69, 22.16], [-6.97, -1.34, 23.09], [0.0, 0.12, 24.94], [-4.66, 5.36, 27.32], [-0.09, 2.98, 27.57], [-0.0, 5.38, 7.34], [-2.33, -1.34, 7.94], [-2.32, 4.03, 9.89], [-6.98, 1.34, 11.72], [-2.33, 6.71, 12.65], [-6.98, 1.34, 14.63], [-2.33, 6.71, 15.55], [-2.33, 4.03, 17.41], [-6.98, 1.34, 19.26], [-2.33, 6.71, 20.19], [-6.98, 1.34, 22.16], [-2.32, 6.71, 23.09], [-2.43, 3.97, 24.93], [-0.0, 5.37, 26.34], [-2.04, 6.63, 27.58], [-2.35, 5.35, 40.66], [-3.51, 3.33, 39.79], [-1.19, 3.33, 39.09], [-3.51, 3.34, 37.45], [-1.18, 3.33, 36.61], [-2.35, 5.35, 35.81], [-1.18, 3.34, 34.16], [-2.32, 5.37, 33.4], [-3.49, 3.36, 32.53], [-2.3, 5.45, 30.92], [-3.39, 3.44, 30.15], [-0.96, 3.3, 29.38], [-2.35, 1.32, 40.66], [-3.51, -0.69, 39.79], [-1.19, 7.36, 39.09], [-3.51, -0.69, 37.45], [-1.18, 7.36, 36.61], [-2.35, 1.32, 35.81], [-1.18, 7.36, 34.16], [-2.35, 1.32, 33.36], [-3.52, -0.69, 32.54], [-2.34, 1.35, 30.88], [-3.63, -0.63, 30.17], [-1.33, 7.22, 29.38], [-5.83, 3.34, 40.66], [-0.02, 5.35, 39.79], [-4.68, 1.32, 39.09], [-0.02, 5.35, 37.45], [-4.67, 1.32, 36.61], [-5.83, 3.34, 35.81], [-4.67, 1.32, 34.16], [-5.83, 3.31, 33.38], [-0.02, 5.35, 32.58], [-5.78, 3.28, 30.9], [-0.01, 5.36, 30.16], [-4.72, 1.55, 29.36], [-5.83, -0.69, 40.66], [-0.02, 1.32, 39.79], [-4.68, 5.35, 39.09], [-0.02, 1.32, 37.45], [-4.67, 5.35, 36.61], [-5.83, -0.69, 35.81], [-4.67, 5.35, 34.16], [-5.86, -0.68, 33.4], [-0.01, 1.31, 32.54], [-5.92, -0.69, 30.91], [-6.97, -2.83, 30.16], [-4.67, -2.7, 30.89]], "largest_force_eV_per_A": 0.033}, "notes_on_the_results": {"warnings": ["The joined cell has rearranged, moving an atom of H in LaH₂ by 1.6 Å, and another search could end elsewhere."]}, "run_times": ["structure search with the learned potential PET-MAD and D3 (93 atoms): 142 s on 16 vCPUs (AMD EPYC).", "r²SCAN+rVV10 potentials and edges of a bulk crystal in our DFT code (5 atoms): 6 s on 16 vCPUs (Intel Xeon).", "HSE06 band edges of a bulk crystal in our DFT code (5 atoms): 7 s on 16 vCPUs (AMD EPYC).", "r²SCAN+rVV10 relaxation of a slab in our DFT code, 3 runs (45 to 93 atoms): 32 to 170 s each on 16 vCPUs (Intel Xeon).", "r²SCAN+rVV10 single point of a slab in our DFT code, 3 runs (45 to 93 atoms): 49 to 330 s each on 16 vCPUs (Intel Xeon)."]}